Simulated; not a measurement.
{"property": "how strain changes a point defect's energies", "host": "zinc-blende InP", "formula": "InP", "defect": "Sn on a site of In paired with a vacancy of P", "symbol": "Sn_In–v_P", "method": "Plane-wave PAW DFT, in a supercell of 256 sites with one k-point away from Γ, Gaussian smearing of 0.01 eV and no symmetry, at 0 K and without vibrations, dispersion or spin–orbit coupling. Each charge starts from its own lowest site, structure and spin, which a search of many sites, rebonded shapes and random moves had found in r²SCAN and HSE06, without strain and with an older build. Other low shapes or spins were tried again here, and any that came lower was taken. HSE06 relaxed the atoms to 0.005 eV/Å without strain, and to 0.01 at each strain of the series. DD-r²SCAN and r²SCAN each moved the atoms again, without strain. Each method has its own lattice and elastic constants, and its cutoff's middle is 390 eV in HSE06, 450 eV in DD-r²SCAN and 450 eV in r²SCAN. DD-r²SCAN is a dielectric-dependent global hybrid on r²SCAN, whose 10.3% of exact exchange is the inverse of r²SCAN's optical permittivity. Each relaxed cell was searched for lower electronic states. A strained one starts from the unstrained structure and magnetic order, so another form may come lower under strain. Dipoles come from the stress less the perfect supercell's, averaged over the defect's own symmetry. Charged formation energies have Kumagai and Oba's correction, with r²SCAN's static permittivity and its slope in the strain. Their dipoles take the band edge's own slope, in place of the program's estimated offset.", "known_error": "Against measurements, and as a share of their mean size, HSE06 missed the volumes of 12 dopants in Si, Ge, GaAs and diamond by 20% on average, the pressure shifts of 16 levels in Si, Ge, GaAs and InP by 19%, and the traceless dipoles of 6 defects in Si and diamond by 26%, with every clear sign right. Most of those levels' shifts are largely the band's own. No other host was checked, and so no oxide or nitride.", "definitions": "Strain and stress are positive in tension. The conventional cell's a lies along x and its b in the plane of x and y, and tensors are listed as xx, yy, zz, yz, xz and xy. The elastic dipole is minus the formation energy's slope in the strain, with the atoms' chemical potentials fixed. The relaxation volume is that energy's slope in the pressure, where 1 Å³ is 6.24 meV/GPa. It's the crystal's change of volume at a fixed number of sites. An atom's listed neighbours are only its nearest, and may leave out bonds that are over about a tenth longer. So these volumes and the series leave out the new site that a vacancy's atom may take elsewhere, which its formation volume and enthalpy would include. A charged defect's values depend on where its electrons go, and have the Fermi level tied to the valence band's top unless they name the conduction band. Where a strain splits either edge, dipoles and slopes take its mean, while the series takes the highest valence state and the lowest conduction one. Under biaxial strain the crystal is a film on the named plane with a free face, and under uniaxial stress a bar along the named direction with free sides, both by linear elasticity. Slopes are for the printed orientation under each equivalent plane or direction. The series takes at each sign the one that lowers the energy most, as if the defect could turn. Each charge is oriented and turned by itself, so the difference of two charges' printed slopes needn't be a level's.", "notes": ["At a biaxial strain of -2% in HSE06, the charge 0 may have changed its form, as an atom moved 0.43 Å."], "host_crystal": {"space_group": "F-43m", "a_b_c_Å": {"HSE06": [5.902, 5.902, 5.902], "DD-r²SCAN": [5.892, 5.892, 5.892], "r²SCAN": [5.907, 5.907, 5.907]}, "volume_per_atom_Å3": {"HSE06": 25.7, "DD-r²SCAN": 25.57, "r²SCAN": 25.76}, "bulk_modulus_GPa": {"HSE06": 69, "DD-r²SCAN": 71, "r²SCAN": 68}, "elastic_constants_in_HSE06_GPa": {"C11": 100, "C12": 54, "C44": 47}, "band_gap_eV": {"HSE06": 1.36, "DD-r²SCAN": 1.53, "r²SCAN": 1.03}, "gap_under_pressure_meV_per_GPa": {"HSE06": 88.5, "DD-r²SCAN": 87.7, "r²SCAN": 85.5}, "dipole_to_add_per_unit_charge_for_the_conduction_band_in_HSE06_eV": [6.1, 6.1, 6.1, 0.0, 0.0, 0.0]}, "states": [{"charge": 2, "net_spin_μB": 0, "structure_in_HSE06": {"point_group_within_0.04_Å": "3m", "in_words": "One Sn has 3 P at 2.62 Å, and lies 0.43 Å from a site of In, which in the perfect crystal has 4 neighbours at a mean 2.56 Å. A site of P, which in the perfect crystal has 4 neighbours at a mean 2.56 Å, is empty, with 1 Sn at 2.13 Å and 3 In at 2.98 Å from its middle. The host's other largest moves are In by 0.43 Å, In by 0.43 Å and In by 0.43 Å.", "nearest_atoms_Å": ["Sn 0.61 -0.61 -0.61", "P -0.54 -2.27 -2.27", "P 2.27 0.54 -2.27", "P 2.27 -2.27 0.54", "In -2.32 2.32 -1.14", "In 1.14 2.32 2.32", "In -2.32 -1.14 2.32"]}, "Bader_charges_and_volumes_in_HSE06": "Sn +0.61 e and 36.0 Å³; the perfect host's In +0.99 e and 21.4 Å³; the perfect host's P -0.99 e and 30.0 Å³", "elastic_dipole_eV": {"HSE06": [3.3, 3.3, 3.3, -0.1, 0.1, 0.1], "DD-r²SCAN": [2.9, 2.9, 2.9, -0.1, 0.1, 0.1], "r²SCAN": [2.8, 2.8, 2.8, -0.1, 0.1, 0.1]}, "relaxation_volume_Å3": {"HSE06": 7.6, "DD-r²SCAN": 6.6, "r²SCAN": 6.6}, "relaxation_volume_with_the_Fermi_level_at_the_conduction_band_Å3": {"HSE06": 36.0, "DD-r²SCAN": 34.7, "r²SCAN": 34.0}, "slopes_of_the_formation_energy": {"meV_per_%_of_biaxial_strain": {"(0 0 1), (0 1 0), (1 0 0)": {"HSE06": -31, "DD-r²SCAN": -27, "r²SCAN": -26}}, "meV_per_%_of_strain_under_uniaxial_stress": {"[1 1 0], [0 1 -1], [1 0 1]": {"HSE06": -16, "DD-r²SCAN": -14, "r²SCAN": -14}, "[1 -1 0], [1 0 -1], [0 1 1]": {"HSE06": -14, "DD-r²SCAN": -12, "r²SCAN": -12}}}}, {"charge": 0, "net_spin_μB": 0, "structure_in_HSE06": {"point_group_within_0.04_Å": "m", "in_words": "One Sn has 3 P at 2.61 to 2.66 Å, and lies 0.34 Å from a site of In, which in the perfect crystal has 4 neighbours at a mean 2.56 Å. A site of P, which in the perfect crystal has 4 neighbours at a mean 2.56 Å, is empty, with 2 In at 2.17 Å, 1 Sn at 2.25 Å and 1 In at 2.91 Å from its middle. The host's other largest moves are In by 0.55 Å, In by 0.55 Å, In by 0.35 Å and P by 0.32 Å.", "nearest_atoms_Å": ["Sn -0.62 -0.70 0.62", "In -0.44 2.22 -1.75", "In 1.75 2.22 0.44", "P 0.55 -2.29 2.34", "P -2.34 -2.29 -0.55", "P -2.26 0.60 2.26", "In 2.29 -1.00 -2.29", "P 3.35 0.78 2.12"]}, "Bader_charges_and_volumes_in_HSE06": "Sn +0.64 e and 30.5 Å³", "elastic_dipole_eV": {"HSE06": [-7.9, -1.5, -7.9, -2.6, -5.3, 2.6], "DD-r²SCAN": [-8.3, -1.7, -8.3, -2.7, -5.2, 2.7], "r²SCAN": [-8.1, -1.8, -8.1, -2.6, -5.0, 2.6]}, "relaxation_volume_Å3": {"HSE06": -13.3, "DD-r²SCAN": -13.8, "r²SCAN": -14.1}, "slopes_of_the_formation_energy": {"meV_per_%_of_biaxial_strain": {"(0 0 1), (1 0 0)": {"HSE06": 9, "DD-r²SCAN": 10, "r²SCAN": 11}, "(0 1 0)": {"HSE06": 142, "DD-r²SCAN": 148, "r²SCAN": 141}}, "meV_per_%_of_strain_under_uniaxial_stress": {"[1 1 0], [0 1 -1]": {"HSE06": -21, "DD-r²SCAN": -23, "r²SCAN": -21}, "[1 -1 0], [0 1 1]": {"HSE06": 30, "DD-r²SCAN": 32, "r²SCAN": 32}, "[1 0 -1]": {"HSE06": 17, "DD-r²SCAN": 20, "r²SCAN": 20}, "[1 0 1]": {"HSE06": 124, "DD-r²SCAN": 126, "r²SCAN": 120}}}}], "levels": [{"transition": "(+2/0)", "above_the_valence_band_eV": {"HSE06": 0.79, "DD-r²SCAN": 0.76, "r²SCAN": 0.5}, "growth_of_its_distance_from_the_valence_band_meV_per_GPa": {"HSE06": -65, "DD-r²SCAN": -64, "r²SCAN": -65}, "growth_of_its_distance_from_the_conduction_band_meV_per_GPa": {"HSE06": 154, "DD-r²SCAN": 151, "r²SCAN": 150}}], "agreement_of_the_methods": "Each of the defect's volumes and slopes has 3 methods. Of the 14 that aren't close to zero, they agree on every sign, and their range is a median 6% of the largest size. They agree on the order of the charges' volumes.", "series_in_HSE06": {"hydrostatic_pressure": {"volume_change_%": [-1.5, 0.0, 1.5], "pressure_GPa": [1.08, 0.0, -1.0], "band_gap_eV": [1.456, 1.364, 1.272], "charge_+2": {"change_in_formation_energy_meV": [41, 0, -56], "the_same_at_the_conduction_band_meV": [224, 0, -241], "mean_distance_from_Sn_to_its_3_nearest_P_Å": [2.606, 2.618, 2.632], "mean_distance_from_an_empty_site_of_P_to_its_neighbours_Å": [2.721, 2.77, 2.818]}, "charge_0": {"change_in_formation_energy_meV": [-97, 0, 76], "mean_distance_from_Sn_to_its_3_nearest_P_Å": [2.613, 2.626, 2.639], "mean_distance_from_an_empty_site_of_P_to_its_neighbours_Å": [2.333, 2.372, 2.41]}, "(+2/0)_above_the_valence_band_eV": [0.718, 0.787, 0.853]}, "biaxial_strain_on_(0 0 1)_unless_another_is_named": {"strain_%": [-2.0, -1.0, 0.0, 1.0, 2.0], "stress_GPa": [-2.05, -0.99, 0.0, 0.94, 1.82], "volume_change_per_unit_strain": 0.93, "band_gap_eV": [1.398, 1.384, 1.364, 1.24, 1.119], "rise_of_the_valence_top_beyond_its_mean_slope_meV": [75, 36, 0, 66, 127], "what_spin–orbit_coupling_would_add_to_that_rise_meV": [-3, -2, 0, -21, -28], "charge_+2": {"change_in_formation_energy_meV": [162, 91, 0, 91, 155], "the_same_at_the_conduction_band_meV": [229, 130, 0, -158, -336], "mean_distance_from_Sn_to_its_3_nearest_P_Å": [2.602, 2.61, 2.618, 2.626, 2.635], "mean_distance_from_an_empty_site_of_P_to_its_neighbours_Å": [2.702, 2.737, 2.77, 2.8, 2.832]}, "charge_0": {"plane": ["(0 1 0)", "(0 1 0)", null, "(0 0 1)", "(0 0 1)"], "change_in_formation_energy_meV": [-386, -162, 0, 2, -9], "mean_distance_from_Sn_to_its_3_nearest_P_Å": [2.605, 2.619, 2.626, 2.635, 2.645], "mean_distance_from_an_empty_site_of_P_to_its_neighbours_Å": [2.275, 2.343, 2.372, 2.397, 2.42]}, "(+2/0)_above_the_valence_band_eV": [0.513, 0.66, 0.787, 0.742, 0.705]}, "uniaxial_stress_along_[1 1 0]_unless_another_is_named": {"strain_%": [-1.0, 0.0, 1.0], "stress_GPa": [-0.97, 0.0, 0.94], "volume_change_per_unit_strain": 0.46, "band_gap_eV": [1.339, 1.364, 1.302], "rise_of_the_valence_top_beyond_its_mean_slope_meV": [51, 0, 32], "what_spin–orbit_coupling_would_add_to_that_rise_meV": [-18, 0, -8], "charge_+2": {"direction": ["[1 -1 0]", null, "[1 1 0]"], "change_in_formation_energy_meV": [110, 0, 44], "the_same_at_the_conduction_band_meV": [60, 0, -80], "mean_distance_from_Sn_to_its_3_nearest_P_Å": [2.616, 2.618, 2.624], "mean_distance_from_an_empty_site_of_P_to_its_neighbours_Å": [2.753, 2.77, 2.783]}, "charge_0": {"direction": ["[1 0 1]", null, "[1 1 0]"], "change_in_formation_energy_meV": [-128, 0, -25], "mean_distance_from_Sn_to_its_3_nearest_P_Å": [2.62, 2.626, 2.628], "mean_distance_from_an_empty_site_of_P_to_its_neighbours_Å": [2.37, 2.372, 2.379]}, "(+2/0)_above_the_valence_band_eV": [0.668, 0.787, 0.752]}}, "run_times": ["r²SCAN relaxation and search for lower states of the perfect supercell, in the DFT code (256 atoms): 167 s on 32 vCPUs (AMD EPYC).", "r²SCAN relaxation, in the DFT code, 4 runs (255 atoms): 205 to 346 s each on 16 vCPUs (AMD EPYC 9755).", "HSE06 relaxation and search for lower states of the perfect supercell, in the DFT code (256 atoms): 72 s on one H200.", "HSE06 relaxation and search for lower states, in the DFT code, 2 runs (255 atoms): 73 to 74 s each on one H100.", "HSE06 relaxations and searches for lower states under strain of the perfect supercell, in the DFT code, 5 runs (256 atoms): 112 to 225 s each on one H200.", "HSE06 relaxations and searches for lower states under strain, in the DFT code, 2 runs (255 atoms): 538 to 616 s each on one H100.", "HSE06 relaxations and searches for lower states under strain of the perfect supercell, in the DFT code (256 atoms): 220 s on one H100.", "DD-r²SCAN relaxation and search for lower states of the perfect supercell, in the DFT code (256 atoms): 83 s on one H200.", "DD-r²SCAN relaxation and search for lower states, in the DFT code, 2 runs (255 atoms): 93 to 104 s each on one H100.", "r²SCAN relaxation and search for lower states, in the DFT code, 2 runs (255 atoms): 321 to 346 s each on 32 vCPUs (AMD EPYC 9755)."]}